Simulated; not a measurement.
{"formula": "Sr6GeO8", "space_group": "Fm-3m", "property": "phonon spectrum", "method": {"name": "harmonic phonons by finite displacements in r²SCAN", "program": "The DFT code for the forces and phonopy 4.13 for the interpolation, with our own scripts for the force constants and sums", "known_error": "In our tests of r²SCAN on insulators without moments, the highest optical frequency at Γ, without any longitudinal shift, was typically 1.3% from the measured one (91 crystals) and the entropy at 298 K 1.2% (62), with nine in ten within about 6 and 4%, but one soft polar mode was 30% too low."}, "notes": ["The force constants are from frozen waves at 3 distinct wavevectors, on a superlattice that is at least 14 Å across.", "The LO–TO splitting is from Born charges and ε∞ found by perturbation theory with r²SCAN.", "The optical frequencies at Γ are without the shift of the longitudinal modes.", "The sums over the modes are given whether or not the crystal survives to each temperature, and leave out anharmonicity and thermal expansion.", "An instability between the calculated wavevectors could be missed, as could a weak one to a uniform strain.", "The Debye temperature is that of a Debye spectrum with the same mean frequency, and can lie far from the usual one, which rests on the sound waves.", "The dispersion's lines are in the reciprocal axes of the conventional cell, and run from Γ up to the wave that doubles the primitive cell. A point with * is interpolated, which is least sure for the lowest branches, and can make a real mode imaginary. At ζ = 0 the longitudinal modes have their shift for that direction.", "The remaining notes are on the crystal's structure and ground state.", "The gap in r²SCAN is typically 20 to 30% too narrow, by our tests."], "values": {"has_imaginary_modes": false, "highest_frequency_cm-1": 516, "optical_frequencies_at_gamma_cm-1": [73, 73, 73, 111, 111, 111, 136, 136, 143, 143, 143, 174, 174, 174, 208, 208, 208, 249, 249, 257, 292, 292, 292, 294, 294, 294, 302, 302, 302, 315, 315, 315, 356, 356, 356, 423, 423, 423, 483, 483, 483, 494], "highest_longitudinal_frequency_at_gamma_cm-1": 516, "frequencies_at_zone_boundary_cm-1": {"L": [72, 72, 76, 92, 92, 108, 121, 121, 130, 139, 139, 157, 157, 159, 159, 174, 182, 203, 203, 215, 219, 253, 253, 274, 275, 275, 278, 278, 317, 321, 321, 330, 337, 337, 361, 380, 380, 414, 441, 441, 443, 443, 476, 501, 513], "X": [73, 73, 76, 101, 101, 124, 124, 125, 125, 127, 136, 136, 152, 175, 176, 176, 196, 197, 197, 197, 225, 225, 258, 258, 288, 289, 289, 302, 309, 309, 315, 329, 329, 365, 367, 396, 396, 399, 399, 433, 466, 468, 468, 483, 494]}, "dispersion_cm-1": {"(ζ, 0, 0)": {"ζ = 0": [0, 0, 0, 73, 73, 73, 111, 111, 111, 136, 136, 143, 143, 143, 174, 174, 181, 208, 208, 241, 249, 249, 257, 292, 292, 292, 294, 294, 300, 301, 301, 315, 315, 315, 356, 356, 356, 411, 423, 423, 483, 483, 483, 494, 516], "ζ = 1/2*": [53, 53, 75, 85, 85, 94, 115, 115, 121, 136, 142, 142, 145, 152, 170, 170, 184, 206, 206, 230, 233, 240, 273, 273, 276, 290, 291, 291, 307, 307, 325, 325, 333, 338, 344, 365, 365, 417, 420, 420, 475, 477, 477, 492, 507], "ζ = 1": [73, 73, 76, 101, 101, 124, 124, 125, 125, 127, 136, 136, 152, 175, 176, 176, 196, 197, 197, 197, 225, 225, 258, 258, 288, 289, 289, 302, 309, 309, 315, 329, 329, 365, 367, 396, 396, 399, 399, 433, 466, 468, 468, 483, 494]}, "(ζ, ζ, 0)": {"ζ = 0": [0, 0, 0, 73, 73, 73, 111, 111, 111, 136, 136, 143, 143, 143, 174, 174, 181, 208, 208, 241, 249, 249, 257, 292, 292, 292, 294, 294, 300, 301, 301, 315, 315, 315, 356, 356, 356, 411, 423, 423, 483, 483, 483, 494, 516], "ζ = 1/2*": [70, 76, 82, 85, 93, 112, 118, 121, 126, 133, 135, 150, 155, 161, 162, 166, 200, 200, 201, 212, 226, 252, 256, 273, 274, 276, 279, 296, 311, 313, 325, 327, 335, 345, 355, 366, 392, 413, 418, 439, 446, 461, 486, 493, 506], "ζ = 1": [73, 73, 76, 101, 101, 124, 124, 125, 125, 127, 136, 136, 152, 175, 176, 176, 196, 197, 197, 197, 225, 225, 258, 258, 288, 289, 289, 302, 309, 309, 315, 329, 329, 365, 367, 396, 396, 399, 399, 433, 466, 468, 468, 483, 494]}, "(ζ, ζ, ζ)": {"ζ = 0": [0, 0, 0, 73, 73, 73, 111, 111, 111, 136, 136, 143, 143, 143, 174, 174, 181, 208, 208, 241, 249, 249, 257, 292, 292, 292, 294, 294, 300, 301, 301, 315, 315, 315, 356, 356, 356, 411, 423, 423, 483, 483, 483, 494, 516], "ζ = 1/4*": [49, 49, 74, 82, 82, 83, 110, 119, 119, 139, 139, 143, 143, 153, 170, 170, 187, 205, 205, 226, 244, 251, 251, 281, 282, 282, 289, 289, 309, 311, 311, 324, 335, 335, 356, 356, 358, 412, 427, 427, 471, 471, 482, 495, 516], "ζ = 1/2": [72, 72, 76, 92, 92, 108, 121, 121, 130, 139, 139, 157, 157, 159, 159, 174, 182, 203, 203, 215, 219, 253, 253, 274, 275, 275, 278, 278, 317, 321, 321, 330, 337, 337, 361, 380, 380, 414, 441, 441, 443, 443, 476, 501, 513]}}, "density_of_states": {"bin_width_cm-1": 40, "percent_of_modes": [0, 6, 10, 14, 9, 8, 9, 11, 10, 4, 7, 5, 6]}, "mean_frequency_cm-1": 258, "mean_frequency_by_element_cm-1": {"Sr": 146, "Ge": 224, "O": 347}, "debye_temperature_of_the_mean_frequency_K": 495, "widest_gap_cm-1": 0, "zero_point_energy_meV_per_atom": 48.0, "vibrational_free_energy_meV_per_atom": {"50 K": 48, "100 K": 46, "200 K": 33, "298 K": 12, "600 K": -94, "1000 K": -292}, "vibrational_entropy_J_per_K_mol_atoms": {"50 K": 1.8, "100 K": 6.7, "200 K": 16.9, "298 K": 24.9, "600 K": 41.0, "1000 K": 53.4}, "isochoric_heat_capacity_J_per_K_mol_atoms": {"50 K": 4.1, "100 K": 10.7, "200 K": 18.5, "298 K": 21.5, "600 K": 24.0, "1000 K": 24.6}, "isochoric_specific_heat_at_298_K_J_per_g_K": 0.444, "mean_on_site_force_constant_N_per_m": {"Sr": 130, "Ge": 258, "O": 121}, "rms_displacement_along_one_axis_at_298_K_Å": {"Sr": 0.081, "Ge": 0.064, "O": 0.083}, "rms_displacement_along_one_axis_at_0_K_Å": {"Sr": 0.04, "Ge": 0.036, "O": 0.058}}, "structure": {"cell": {"a": 10.017}, "sites": [["Sr", "24d", 0, 0.25, 0.25], ["Ge", "4a", 0, 0, 0], ["O", "8c", 0.25, 0.25, 0.25], ["O", "24e", 0.1994, 0, 0]], "relaxed_in": "r²SCAN", "starting_structure": "a guess, made by putting other elements into a structure that a learned potential had relaxed, and scaling its cell"}, "ground_state": {"method": "r²SCAN", "program": "dft", "energy_above_hull_meV_per_atom": 143, "magnetic_order": "none"}, "notes_on_the_results": {"notes": ["The zone's boundary is listed only where a wave doubles the cell. The softest mode there has 85% of its kinetic energy on Sr, and moves the atoms mostly across the wavevector. Sr moves furthest.", "The spectrum has no gap wider than 6 cm⁻¹."]}, "run_times": {"this_property": ["r²SCAN single point (15 atoms, 128 k-points): 11 s on 4 vCPUs (AMD EPYC).", "r²SCAN single point, 17 runs: from 12 s (15 atoms, 128 k-points) to 36 s (30 atoms, 64 k-points) on 16 vCPUs (AMD EPYC), summing to 7.1 min.", "r²SCAN DFPT permittivity and Born charges with their ground state (15 atoms, 4×4×4 k-mesh, further k-points of its own for the field's response): 15 s on 16 vCPUs (AMD EPYC).", "phonopy, phonon spectrum and thermal properties from given force constants (15 atoms): 3 s on 4 vCPUs (Intel Xeon).", "phonopy, phonon density of states from given force constants (15 atoms): 2 s on 4 vCPUs (Intel Xeon).", "phonopy, phonon dispersion from given force constants (15 atoms): 2 s on 4 vCPUs (Intel Xeon).", "Together these used 2.0 vCPU-hours."]}}